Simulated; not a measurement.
{"property": "cleavage with guests", "host": "Ru", "host_structure": "hcp", "plane": "(1 0 -1 0)", "guest": "H between sites", "coverage": "17.36 per nm², which is 2 in 1 of the plane's own cells", "series": ["The cleavage of hcp Ru on (1 0 -1 0), with guests between sites, 2 in 1 cell", "The cleavage of hcp Ru on (1 0 -1 0), with H between sites"], "definition": "The guests lie in an ordered sheet at the cut. The work of separation is the energy to part the crystal at a cut, per unit area, and so is the sum of the two new faces' energies. The rigid one moves the two sides apart with no atom relaxed, and the traction is its slope with the opening. The relaxed work's change for each guest is the guest's energy on the new face less that in the crystal, which is the segregation energy in Rice and Wang's theory of embrittlement. A negative one weakens the crystal. The number of guests is fixed, as in a fast fracture, and every cell is neutral. The relaxed work takes them from their lowest form in the crystal to their lowest on a face, and the rigid one parts the crystal as it has relaxed around them. The rigid values are those of one cut. The cut one layer further along, or one that leaves the guests on the other half, can be weaker. Other defects of the same atoms in the crystal, such as a guest on a host atom's site, with that atom pushed out, weren't searched, and may be lower. The z axis is the plane's normal, so a slab's upper face is (1 0 -1 0).", "method": "r²SCAN in VASP 6.6.1 (a patched build), on 10 sites that are 11.7 Å thick, in a cell of 2.70 × 4.26 Å, with about 12.5 Å of vacuum once they're apart. The learned potential PET-MAD ranked the plane's cuts, of which r²SCAN's lowest was taken, and searched the clean faces for a reconstruction in this cell. It then relaxed the guest from a grid over the faces and from just under them, with the second on either face or in a molecule, and from the crystal's empty spheres near the cut, in 357 relaxations. r²SCAN relaxed the lowest forms, and every value and structure here is DFT's. In the crystal the plane's lattice and the cell's lean were held, and its height relaxed on the coarser mesh, so the traction at no opening isn't quite zero. The guest was given no moment of its own in its relaxations. In the guest's relaxations, the host's own atoms were given moments only on a face whose clean form has some. Proposed forms in which a layer peels off, or a whole dense plane of a clean face slides onto other sites, were left out, since in a metastable crystal they begin another phase. The slab's middle, with 2 of its atoms, was held as in the crystal. The rest was relaxed on 64 k-points, and the energy is on 162 k-points, with Methfessel–Paxton smearing of 0.16 eV and, where its faces differ, a dipole correction. A relaxation had that only if the slab has a gap and its two vacuum levels differ by over 1 eV. The closed cell has the same points in the plane, and its cut was opened by lengthening its third vector, with fewer points along that as it opens, which can move the curve's tail by up to 3% of the work. All values are from plane waves to 600 eV and the PAW datasets Ru_sv_GW and H_GW. Stresses were corrected for the basis's Pulay stress. Moments, parallel on each face, were tried on any d elements among the atoms that lose bonds. A magnetic state is given if it's over 4 meV lower, so where moments are just setting in, a traction can be too high by a few per cent of the peak. PBEsol, RPBE and r²SCAN+rVV10 repeated the key energies, and the traction at r²SCAN's peak, as single points on its structures, strained to their own lattices, but for r²SCAN+rVV10, which is on r²SCAN's. The other functionals had the starting moments of r²SCAN's magnetic states, and tried no others. Bader's charges are from critic2. Neighbours are listed out to 3.22 Å, or to 1.22 times the nearest one's distance if that is more, and gaps are those on the k-mesh. There is no spin–orbit coupling, zero-point motion or temperature.", "known_errors": "On the cases calculated so far, the main method passed its check against published measurements, most of them taken from abstracts or at second hand: against hydrogen's measured heats of adsorption on metals, less those of solution, the sign was right in 16 of 16. The size was off by 27% (0.19 eV) at the median of 16, and typically 1.3 times the measured one, and the order was right in 96% of the pairs whose measurements differ by over 30%. In a few tests, a finer k-mesh, a thicker slab or single points in a second code, our DFT code, moved a guest's change in the relaxed work by about 0.01 eV, or under 1% of its cell's work. A harder search of 9 random cases moved none by over 0.01 eV. Those forms are included, but a face, or a guest on a site, may have a lower one too. The changes in the rigid work and the traction depend far more on the guest's form, and on how it lies to the cut: with N in AlN, two equally low forms give the first as 0.0 and −1.0 eV. ", "doubts": ["Some of these results are doubtful; see the notes after them."], "change_in_the_relaxed_work_eV_per_guest": {"r2SCAN": -0.96, "PBEsol": -0.89, "RPBE": -0.89, "r2SCAN+rVV10": -0.95}, "agreement_on_that_change": "The methods agree on the sign. They span 0.07 eV, or 8% of their mean size.", "change_in_the_relaxed_work_percent": {"r2SCAN": -42.2, "PBEsol": -36.7, "RPBE": -44.2, "r2SCAN+rVV10": -37.2}, "change_in_the_rigid_work_eV_per_guest": {"r2SCAN": -0.41, "PBEsol": -0.39, "RPBE": -0.37, "r2SCAN+rVV10": -0.41}, "change_in_the_peak_traction_percent": {"r2SCAN": -11.5, "PBEsol": -10.0, "RPBE": -10.1, "r2SCAN+rVV10": -11.1}, "agreement_on_the_traction's_change": "The methods agree on the sign. They span 1.5 percentage points, or 14% of their mean size.", "relaxed_work_of_separation_J_per_m2": {"with_guests": {"r2SCAN": 3.66, "PBEsol": 4.3, "RPBE": 3.03, "r2SCAN+rVV10": 4.48}, "clean": {"r2SCAN": 6.33, "PBEsol": 6.8, "RPBE": 5.44, "r2SCAN+rVV10": 7.14}}, "peak_traction_GPa": {"with_guests": {"r2SCAN": 39.2, "PBEsol": 42.4, "RPBE": 35.1, "r2SCAN+rVV10": 41.6}, "clean": {"r2SCAN": 44.3, "PBEsol": 47.2, "RPBE": 39.1, "r2SCAN+rVV10": 46.7}}, "cut": {"bonds_broken_in_the_cell": "2 Ru–Ru of 2.64 Å, 4 Ru–Ru of 2.70 Å", "outermost_atoms": "1 Ru on both faces", "gap_between_its_atomic_planes_ang": 1.56}, "perfect_crystal_r2SCAN": {"space_group": "P6_3/mmc (194)", "conventional_cell_to_which_the_indices_refer": {"a_ang": 2.704, "c_ang": 4.26, "gamma": 120.0}, "atoms": [{"element": "Ru", "neighbours_ang": "6 Ru at 2.641, 6 Ru at 2.704", "bader_charge_e": 0.0}]}, "guest_in_the_crystal_r2SCAN": {"guests": [{"distance_from_the_cut's_middle_ang": 0.03, "neighbours_ang": "4 Ru at 1.929, 1 Ru at 1.944, 1 Ru at 1.977, 2 H at 2.704, 2 H at 2.761", "bader_charge_e": -0.21}, {"distance_from_the_cut's_middle_ang": 2.44, "neighbours_ang": "4 Ru at 1.929, 1 Ru at 1.944, 1 Ru at 1.977, 2 H at 2.704, 2 H at 2.761", "bader_charge_e": -0.21}], "expansion_along_the_normal_ang": 0.2, "starts_on_the_coarser_mesh": [{"start": "one of the search's", "energy_eV": 0.08, "guests": [{"distance_from_the_cut's_middle_ang": 0.0, "neighbours_ang": "4 Ru at 1.935, 2 Ru at 2.017, 2 H at 2.130, 2 H at 2.704"}, {"distance_from_the_cut's_middle_ang": 0.0, "neighbours_ang": "4 Ru at 1.935, 2 Ru at 2.017, 2 H at 2.130, 2 H at 2.704"}]}, {"start": "one of the search's", "ended": "as the one given"}, {"start": "one of the search's", "energy_eV": 0.42, "guests": [{"distance_from_the_cut's_middle_ang": 0.74, "neighbours_ang": "1 Ru at 1.728, 1 Ru at 1.740, 2 Ru at 1.816, 2 H at 2.257, 1 Ru at 2.551, 2 H at 2.704, 2 H at 3.055, 6 Ru at 3.211"}, {"distance_from_the_cut's_middle_ang": 0.04, "neighbours_ang": "2 Ru at 1.897, 1 Ru at 1.931, 2 Ru at 1.976, 1 Ru at 2.222, 2 H at 2.257, 2 H at 2.704, 2 H at 3.055"}]}, {"start": "a shake of the best", "energy_eV": 0.0}], "structure": {"cell_ang": [[2.704, 0.0, 0.0], [0.0, 4.26, 0.0], [-1.352, 0.0, 11.914]], "atoms_ang": ["Ru 0.000 -1.075 0.931", "Ru 1.352 -3.165 1.722", "Ru 1.352 -1.045 3.265", "Ru 2.704 -3.173 4.042", "Ru 2.704 -1.040 5.614", "Ru 4.056 -3.169 6.391", "Ru 4.056 -1.048 7.934", "Ru 5.409 -3.139 8.725", "Ru 5.409 -1.079 10.373", "Ru 6.761 -3.134 11.197", "H 0.000 4.263 11.989", "H 6.761 4.305 9.581"]}}, "guest_on_a_face_r2SCAN": {"guests": [{"face": "upper", "height_over_the_host's_outermost_atom_ang": 1.19, "neighbours_ang": "2 Ru at 1.799, 2 H at 2.704, 1 Ru at 2.869, 1 Ru at 2.899", "bader_charge_e": -0.23, "moment_muB": 0.0}, {"face": "lower", "height_over_the_host's_outermost_atom_ang": 1.02, "neighbours_ang": "2 Ru at 1.814, 1 Ru at 2.306, 2 H at 2.704", "bader_charge_e": -0.24, "moment_muB": 0.0}], "work_function_eV": {"upper_face": 5.57, "lower_face": 5.32}, "moment_muB_per_cell": 0.75, "starts_on_the_coarser_mesh": [{"start": "one of the search's", "energy_eV": 0.01, "guests": [{"face": "upper", "height_over_the_host's_outermost_atom_ang": 1.01, "neighbours_ang": "2 Ru at 1.814, 1 Ru at 2.296, 2 H at 2.704", "moment_muB": 0.0}, {"face": "lower", "height_over_the_host's_outermost_atom_ang": 1.01, "neighbours_ang": "2 Ru at 1.814, 1 Ru at 2.296, 2 H at 2.704", "moment_muB": 0.0}]}, {"start": "one of the search's", "ended": "as the one given"}, {"start": "one of the search's", "energy_eV": 0.0}, {"start": "a shake of the best", "energy_eV": 0.0}], "structure": {"cell_ang": [[2.704, 0.0, 0.0], [0.0, 4.26, 0.0], [0.0, 0.0, 22.6]], "atoms_ang": ["Ru 0.001 -1.048 6.320", "Ru 1.353 -3.205 7.054", "Ru 1.353 -1.060 8.609", "Ru 2.705 -3.195 9.343", "Ru 2.705 -1.065 10.934", "Ru 4.057 -3.195 11.714", "Ru 4.057 -1.060 13.308", "Ru 5.409 -3.190 14.039", "Ru 5.409 -1.064 15.591", "Ru 6.762 -3.192 16.349", "H 0.001 1.046 17.535", "H 1.353 2.556 5.304"]}}, "clean_slab_r2SCAN": {"work_function_eV": 4.78, "moment_muB_per_cell": 1.06, "largest_move_from_the_crystal's_sites_ang": 0.11}, "rigid_opening_with_guests_r2SCAN": {"columns": ["opening_ang", "energy_J_per_m2", "traction_GPa", "largest_moment_muB"], "rows": ["0 | 0.0 | 0.04 | –", "0.25 | 0.452 | 31.1 | –", "0.45 | 1.163 | 38.6 | –", "0.54 | 1.512 | 39.2 | –", "0.65 | 1.939 | 38.4 | –", "0.9 | 2.834 | 32.8 | –", "1.4 | 4.092 | 18.1 | 0.39", "2.2 | 4.947 | 5.68 | 0.52", "apart | 5.355 | – | 0.61"]}, "rigid_opening_clean_r2SCAN": {"columns": ["opening_ang", "energy_J_per_m2", "traction_GPa", "largest_moment_muB"], "rows": ["0 | 0.0 | 0.42 | –", "0.25 | 0.487 | 33.6 | –", "0.45 | 1.268 | 43.0 | –", "0.57 | 1.793 | 44.3 | –", "0.65 | 2.146 | 43.8 | –", "0.9 | 3.181 | 38.6 | –", "1.4 | 4.742 | 24.1 | –", "2.2 | 5.92 | 8.24 | 0.42", "apart | 6.5 | – | 0.5"]}, "notes_on_the_results": {"doubts": ["From either of two starts, a single point for PBEsol's value kept under half the moments of the state that it repeats, so it may be another magnetic state's.", "From either of two starts, a single point for RPBE's value kept under half the moments of the state that it repeats, so it may be another magnetic state's.", "r²SCAN gave the host's atoms at the faces moments of up to 0.61 μB, though the crystal isn't a magnet. It tends to overstate metals' magnetism."]}, "run_times": ["r²SCAN relaxation of the crystal, in VASP (2 atoms): 491 s on 16 vCPUs (AMD EPYC).", "a search of cuts and their faces on the learned potential PET-MAD (10 atoms): 116 s on 16 vCPUs (Intel Xeon).", "r²SCAN relaxation of a slab, in VASP, 8 runs (10 to 12 atoms): 380 to 3,007 s each on 16 vCPUs (AMD EPYC, Intel Xeon).", "r²SCAN relaxation of a slab, from a shake, in VASP, 2 runs (10 to 12 atoms): 1,642 to 2,858 s each on 16 vCPUs (AMD EPYC, Intel Xeon).", "a search of faces in a wider cell on the learned potential PET-MAD (10 atoms): 75 s on 16 vCPUs (Intel Xeon).", "a search of a guest's sites on the learned potential PET-MAD (10 atoms): 76 s on 16 vCPUs (AMD EPYC).", "r²SCAN single point of the closed cell, in VASP, 3 runs (10 to 12 atoms): 121 to 591 s each on 16 vCPUs (AMD EPYC, Intel Xeon).", "r²SCAN single point of a slab, in VASP, 4 runs (10 to 12 atoms): 1,347 to 1,589 s each on 16 vCPUs (AMD EPYC).", "r²SCAN single point of a partly opened cut, in VASP, 14 runs (10 to 12 atoms): 356 to 4,000 s each on 16 vCPUs (AMD EPYC, Intel Xeon).", "PBEsol relaxation of the crystal, in VASP (2 atoms): 73 s on 16 vCPUs (AMD EPYC).", "PBEsol single point of the closed cell, in VASP, 2 runs (10 to 12 atoms): 227 to 228 s each on 16 vCPUs (AMD EPYC, Intel Xeon).", "PBEsol single point of a slab, in VASP, 8 runs (10 to 12 atoms): 488 to 1,047 s each on 16 vCPUs (AMD EPYC, Intel Xeon).", "PBEsol single point of a partly opened cut, in VASP, 2 runs (10 to 12 atoms): 264 to 459 s each on 16 vCPUs (AMD EPYC, Intel Xeon).", "RPBE relaxation of the crystal, in VASP (2 atoms): 80 s on 16 vCPUs (AMD EPYC).", "RPBE single point of the closed cell, in VASP, 2 runs (10 to 12 atoms): 235 to 353 s each on 16 vCPUs (AMD EPYC, Intel Xeon).", "RPBE single point of a slab, in VASP, 8 runs (10 to 12 atoms): 532 to 1,049 s each on 16 vCPUs (AMD EPYC, Intel Xeon).", "RPBE single point of a partly opened cut, in VASP, 2 runs (10 to 12 atoms): 287 to 1,155 s each on 16 vCPUs (AMD EPYC, Intel Xeon).", "r²SCAN+rVV10 single point of the closed cell, in VASP, 2 runs (10 to 12 atoms): 444 to 692 s each on 16 vCPUs (AMD EPYC).", "r²SCAN+rVV10 single point of a slab, in VASP, 4 runs (10 to 12 atoms): 745 to 1,705 s each on 16 vCPUs (AMD EPYC, Intel Xeon).", "r²SCAN+rVV10 single point of a partly opened cut, in VASP, 2 runs (10 to 12 atoms): 650 to 980 s each on 16 vCPUs (AMD EPYC, Intel Xeon).", "a search of a guest's sites in the crystal on the learned potential PET-MAD (10 atoms): 60 s on 16 vCPUs (Intel Xeon).", "r²SCAN relaxation of the crystal with its guest, in VASP, 3 runs (12 atoms): 366 to 540 s each on 16 vCPUs (Intel Xeon).", "r²SCAN relaxation of the crystal with its guest, from a shake, in VASP (12 atoms): 2,301 s on 16 vCPUs (AMD EPYC)."]}